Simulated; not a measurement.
{"material": "I-42d CuAlTe₂(110) on Cmc2₁ Mg₂PN₃(100)", "family": "junctions of semiconductors and insulators", "design": {"substrate": "Mg2PN3", "film": "CuAlTe2", "fit": 1}, "method": "One abrupt interface between two stoichiometric slabs in vacuum, at 0 K, with the film strained to the substrate. Each crystal was relaxed beforehand in r²SCAN+rVV10 in VASP. The learned potential PET-MAD ranked its faces and endings, and with D3 chose the arrangement, and but for a ferromagnet set the film's thinning and inner displacements and each slab's far face, which DFT holds as they are. r²SCAN+rVV10 in our DFT code (PAW, 480 eV, dipole correction) relaxed up to 6 Å on each side of the interface, and the same atoms of each slab alone, for up to three pairs of endings. The values are those of the pair with the highest work of separation less what its two cuts cost in the potential. Band edges are those of the unstrained bulk crystals in HSE06, plus any spin–orbit shift from r²SCAN in VASP, lined up by the atoms' potentials in each slab's middle, and followed to the interface along any field there.", "check_against_measurements": {"summary": "The valence offsets were compared with published measurements on 103 pairs, whatever face was measured, and the conduction offsets on 40, many of them derived from measured gaps. They were 0.91 and 0.93 eV off (root mean square). Half of the valence offsets were within 0.38 eV, but 19 missed by over 1 eV, and the worst by 3.9 eV. Sorted afterwards, those with a face that is said to be made neutral by a partly filled plane, or with a warning of a field, did no better than predicting no change, and those with a gap of over 6 eV were about 1.2 eV off. The work and the dipole are unchecked. About a fifth of the library was added after this comparison: most of its magnets, ordered alloys and semimetals, every crystal of over 24 atoms, and those with Pr, Nd or a noble gas.", "properties": {"valence offset": {"bar": "missed, with a mean error in a change of 0.92 eV, against a bar of 0.35 and 1.76 for predicting no change", "least_change_taken_as_resolved": "0.95 eV"}, "conduction offset": {"bar": "missed, with a mean error in a change of 0.70 eV, against a bar of 0.35 and 1.42 for predicting no change", "least_change_taken_as_resolved": "0.95 eV"}}}, "known_limit": "Our DFT code often warns that a k-mesh, which is shifted off Γ, lacks the crystal's symmetry. For 107 bulk crystals with that warning, the HSE06 gaps were within 0.1 eV of VASP's. Its effect on the slabs is untested.", "warnings": ["Nothing tests whether the two crystals would react, or whether this interface could be grown. Other faces, endings or oxygen contents can give very different values."], "substrate": {"formula": "Mg2PN3", "space_group": "Cmc2_1", "lattice_lengths_A": [9.699, 5.637, 4.687], "face": "(100)", "cells_in_the_ending": 1, "outer_planes_before_relaxing": "Mg₂N₂, P₂N₂ at 1.6 Å, Mg₂N₂ at 3.1 Å", "hse06_gap_eV": 5.15, "spin_orbit_coupling_included": false, "bare_ionisation_energy_eV": 4.45, "bare_electron_affinity_eV": -0.7}, "film": {"formula": "CuAlTe2", "space_group": "I-42d", "lattice_lengths_A": [6.017, 6.017, 11.96], "face": "(110)", "cells_in_the_ending": 1, "outer_planes_before_relaxing": "CuAlTe₂, CuAlTe₂ at 2.2 Å", "hse06_gap_eV": 2.11, "spin_orbit_coupling_included": true, "bare_ionisation_energy_eV": 5.38, "bare_electron_affinity_eV": 3.27}, "fit": "2 cells of CuAlTe₂(110) on 4 of Mg₂PN₃(100), with [1-1-1] along [01-1], in 105.7 Å² and 264 atoms; the film is strained by +4.0% and −0.2% in the plane and −1.0% along its normal", "values": {"valence_offset_eV": 0.84, "conduction_offset_eV": -2.2, "work_of_separation_J_per_m2": 0.69, "shortest_distance_across_A": 1.88, "interface_dipole_eV": 1.77, "alignment": "straddling (type I), with the lower conduction edge in CuAlTe₂ and the higher valence edge in CuAlTe₂"}, "standard_errors": {}, "definitions": {"valence_offset_eV": "The film's valence edge less the substrate's.", "conduction_offset_eV": "The film's conduction edge less the substrate's.", "work_of_separation_J_per_m2": "The energy to part the interface into two relaxed slabs, with the film still strained.", "shortest_distance_across_A": "The shortest distance between an atom of the substrate and one of the film.", "interface_dipole_eV": "How far joining raises the film's levels against the substrate's, from where a common vacuum level puts them."}, "search": ["the learned potential PET-MAD, with D3's dispersion, relaxed 32 placings, and has a work of separation of 0.65 J/m² for this one", "Mg₂PN₃ ends, before relaxing and in one cell of its face, in Mg₂N₂, P₂N₂ at 1.6 Å, Mg₂N₂ at 3.1 Å", "CuAlTe₂ ends, before relaxing and in one cell of its face, in CuAlTe₂, CuAlTe₂ at 2.2 Å"], "other_endings": [], "bonding": "shortest distance across 1.88 Å (Al–N, the film's atom first); contacts within 1.17 times their covalent radii and 0.7 Å of both atoms' shortest: Al–N 1.9 per nm² at 1.88–1.89 Å, Te–Mg 3.8 per nm² at 2.74–3.01 Å", "structure": {"cell_A": [[4.687, 5.637, 0.0], [-9.373, 11.274, 0.0], [0.0, 0.0, 50.4]], "symbols": "Mg Mg N N P P N N N N Mg Mg Mg Mg N N P P N N N N Mg Mg Mg Mg N N P P N N N N Mg Mg Mg Mg N N P P N N N N Mg Mg Mg Mg N N P P N N N N Mg Mg Mg Mg N N P P N N N N Mg Mg Mg Mg N N P P N N N N Mg Mg Mg Mg N N P P N N N N Mg Mg Mg Mg N N P P N N N N Mg Mg Mg Mg N N P P N N N N Mg Mg Mg Mg N N P P N N N N Mg Mg Mg Mg N N P P N N N N Mg Mg Mg Mg N N P P N N N N Mg Mg Mg Mg N N P P N N N N Mg Mg Mg Mg N N P P N N N N Mg Mg Mg Mg N N P P N N N N Mg Mg Te Cu Al Te Te Cu Al Te Te Cu Al Te Te Cu Al Te Te Cu Al Te Te Cu Al Te Te Cu Al Te Te Cu Al Te Te Cu Al Te Te Cu Al Te Te Cu Al Te Te Cu Al Te Te Cu Al Te Te Cu Al Te Te Cu Al Te Te Cu Al Te Te Cu Al Te Te Cu Al Te", "substrate_atoms": 192, "positions_from_the_learned_potential_A": [[-2.31, 7.53, 6.67], [0.04, 9.38, 6.68], [-0.22, 7.37, 6.78], [-2.56, 9.55, 6.78], [-2.24, 10.34, 8.15], [-4.58, 6.57, 8.14], [-0.57, 10.66, 8.17], [-2.92, 6.25, 8.17], [-2.58, 9.56, 9.53], [-0.23, 7.35, 9.53], [-0.01, 9.4, 9.76], [-2.35, 7.51, 9.76], [-2.35, 10.34, 11.44], [-0.01, 6.57, 11.44], [-0.24, 10.16, 11.66], [-2.58, 6.75, 11.66], [-2.24, 7.54, 13.02], [-4.59, 9.37, 13.02], [-0.58, 7.84, 13.02], [-2.92, 9.08, 13.02], [-2.58, 6.75, 14.38], [-0.24, 10.16, 14.38], [-0.01, 6.57, 14.61], [-2.35, 10.34, 14.61], [-2.35, 7.52, 16.29], [-0.01, 9.39, 16.29], [-0.24, 7.35, 16.51], [-2.58, 9.56, 16.51], [-2.24, 10.36, 17.87], [-4.59, 6.55, 17.87], [-0.58, 10.65, 17.87], [-2.92, 6.26, 17.87], [-2.58, 9.56, 19.23], [-0.24, 7.35, 19.23], [0.01, 9.38, 19.41], [-2.36, 7.51, 19.47], [-2.32, 10.3, 21.15], [-0.03, 6.57, 21.18], [-0.19, 10.12, 21.28], [-2.61, 6.77, 21.39], [-2.24, 7.54, 22.77], [-4.61, 9.32, 22.85], [-0.59, 7.87, 22.75], [-2.95, 9.09, 22.82], [-2.5, 6.75, 24.15], [-0.2, 10.31, 23.96], [-0.32, 6.61, 24.41], [-2.22, 10.48, 24.25], [-2.31, 13.17, 6.67], [-4.65, 9.38, 6.68], [-4.9, 7.37, 6.78], [-7.24, 9.55, 6.78], [-6.93, 10.34, 8.15], [-4.58, 12.21, 8.14], [-5.26, 10.66, 8.17], [-2.92, 11.89, 8.17], [-7.26, 9.56, 9.53], [-4.92, 7.35, 9.53], [-4.7, 9.4, 9.76], [-2.35, 13.15, 9.76], [-7.04, 10.34, 11.44], [-4.69, 6.57, 11.44], [-4.92, 10.16, 11.66], [-2.58, 12.38, 11.66], [-2.24, 13.18, 13.02], [-4.59, 15.01, 13.02], [-5.27, 7.84, 13.02], [-2.92, 14.71, 13.02], [-2.58, 12.38, 14.38], [-4.92, 10.16, 14.38], [-4.69, 6.57, 14.61], [-7.04, 10.34, 14.61], [-2.35, 13.16, 16.29], [-4.69, 9.39, 16.29], [-4.92, 7.35, 16.51], [-7.27, 9.56, 16.51], [-6.93, 10.36, 17.87], [-4.59, 12.19, 17.87], [-5.27, 10.65, 17.87], [-2.92, 11.89, 17.87], [-7.27, 9.56, 19.23], [-4.92, 7.35, 19.23], [-4.71, 9.41, 19.51], [-2.33, 13.16, 19.43], [-7.05, 10.39, 21.13], [-4.75, 6.56, 21.16], [-4.96, 10.21, 21.54], [-2.49, 12.36, 21.28], [-2.32, 13.13, 22.7], [-4.58, 15.04, 22.64], [-5.31, 7.8, 22.81], [-2.93, 14.7, 22.62], [-2.9, 12.33, 23.94], [-4.96, 10.02, 24.35], [-4.53, 6.61, 24.33], [-7.3, 10.28, 24.29], [-6.99, 13.17, 6.67], [-4.65, 15.02, 6.68], [-4.9, 13.0, 6.78], [2.13, 3.91, 6.78], [2.45, 4.71, 8.15], [0.1, 0.93, 8.14], [4.11, 5.02, 8.17], [-7.6, 11.89, 8.17], [2.11, 3.92, 9.53], [-4.92, 12.99, 9.53], [-4.7, 15.04, 9.76], [-7.04, 13.15, 9.76], [2.34, 4.7, 11.44], [-4.69, 12.21, 11.44], [-4.92, 15.8, 11.66], [-7.27, 12.38, 11.66], [-6.93, 13.18, 13.02], [0.1, 3.73, 13.02], [-5.27, 13.47, 13.02], [1.76, 3.44, 13.02], [-7.27, 12.38, 14.38], [-4.92, 15.8, 14.38], [-4.69, 12.21, 14.61], [2.34, 4.7, 14.61], [-7.04, 13.16, 16.29], [-4.69, 15.03, 16.29], [-4.92, 12.98, 16.51], [2.11, 3.93, 16.51], [2.44, 4.72, 17.87], [0.1, 0.91, 17.87], [4.11, 5.02, 17.87], [-7.61, 11.89, 17.87], [2.11, 3.93, 19.23], [-4.92, 12.98, 19.23], [-4.69, 15.03, 19.44], [-7.03, 13.17, 19.41], [2.32, 4.69, 21.13], [-4.62, 12.22, 21.13], [-4.93, 15.85, 21.29], [-7.31, 12.44, 21.25], [-6.94, 13.21, 22.62], [0.06, 3.81, 22.71], [-5.3, 13.53, 22.61], [1.73, 3.47, 22.72], [-7.17, 12.32, 23.94], [-4.81, 15.85, 24.02], [-4.93, 12.21, 24.21], [2.49, 4.6, 24.25], [2.38, 7.53, 6.67], [0.04, 3.74, 6.68], [-0.22, 1.73, 6.78], [-2.56, 3.91, 6.78], [-2.24, 4.71, 8.15], [0.1, 6.57, 8.14], [-0.57, 5.02, 8.17], [1.77, 6.25, 8.17], [-2.58, 3.92, 9.53], [-0.23, 1.71, 9.53], [-0.01, 3.76, 9.76], [2.33, 7.51, 9.76], [-2.35, 4.7, 11.44], [-0.01, 0.94, 11.44], [-0.24, 4.53, 11.66], [2.11, 6.75, 11.66], [2.44, 7.54, 13.02], [0.1, 9.37, 13.02], [-0.58, 2.2, 13.02], [1.76, 9.08, 13.02], [2.11, 6.75, 14.38], [-0.24, 4.53, 14.38], [-0.01, 0.94, 14.61], [-2.35, 4.7, 14.61], [2.34, 7.52, 16.29], [-0.01, 3.75, 16.29], [-0.24, 1.71, 16.51], [-2.58, 3.93, 16.51], [-2.24, 4.72, 17.87], [0.1, 6.55, 17.87], [-0.58, 5.02, 17.87], [1.76, 6.26, 17.87], [-2.58, 3.93, 19.23], [-0.24, 1.71, 19.23], [-0.01, 3.75, 19.43], [2.32, 7.5, 19.51], [-2.37, 4.7, 21.14], [-0.01, 0.97, 21.12], [-0.24, 4.51, 21.28], [2.08, 6.7, 21.51], [2.48, 7.55, 22.83], [0.1, 9.39, 22.7], [-0.57, 2.23, 22.74], [1.76, 9.04, 22.78], [2.31, 6.76, 24.32], [-0.39, 4.64, 23.98], [0.14, 0.97, 24.21], [-2.42, 4.71, 24.29], [-5.63, 7.09, 43.44], [-6.35, 13.61, 42.77], [-5.21, 9.58, 42.75], [-6.78, 11.31, 43.73], [-4.33, 14.18, 41.33], [-7.94, 10.95, 41.47], [-2.39, 12.36, 41.3], [-3.07, 9.82, 41.29], [-6.67, 11.3, 39.24], [-4.68, 9.58, 39.26], [-5.85, 13.82, 39.22], [-5.54, 7.12, 39.17], [-3.18, 9.94, 37.15], [-2.36, 12.4, 37.12], [-8.2, 10.98, 37.1], [-4.36, 14.1, 37.07], [-5.53, 7.05, 35.04], [-5.87, 13.81, 35.0], [-4.68, 9.57, 35.01], [-6.69, 11.34, 34.97], [-4.35, 14.16, 32.94], [-8.22, 10.99, 32.9], [-2.34, 12.39, 32.89], [-3.19, 9.87, 32.86], [-6.66, 11.26, 30.91], [-4.61, 9.6, 30.66], [-5.88, 13.78, 30.86], [-5.47, 7.12, 30.8], [-3.25, 9.85, 28.42], [-2.4, 12.22, 28.9], [-8.33, 10.94, 28.91], [-4.26, 14.04, 28.8], [-5.66, 7.06, 26.76], [-6.17, 13.78, 27.19], [-4.93, 9.47, 26.16], [-6.73, 11.29, 26.9], [1.4, 4.27, 43.44], [-4.0, 5.16, 42.77], [1.82, 6.76, 42.75], [0.25, 8.49, 43.73], [-1.99, 5.73, 41.33], [-0.91, 8.13, 41.47], [-0.04, 3.9, 41.3], [-0.73, 1.36, 41.29], [0.36, 8.48, 39.24], [2.35, 6.76, 39.26], [-3.51, 5.37, 39.22], [1.49, 4.3, 39.17], [-0.83, 1.48, 37.15], [-0.02, 3.95, 37.12], [-1.17, 8.16, 37.1], [-2.01, 5.65, 37.07], [1.5, 4.24, 35.04], [-3.53, 5.36, 35.0], [2.35, 6.75, 35.01], [0.34, 8.53, 34.97], [-2.0, 5.71, 32.94], [-1.19, 8.18, 32.9], [0.0, 3.93, 32.89], [-0.84, 1.42, 32.86], [0.34, 8.46, 30.84], [2.39, 6.8, 30.69], [-3.51, 5.32, 30.83], [1.55, 4.32, 30.8], [-0.89, 1.47, 28.5], [-0.0, 3.85, 28.83], [-1.22, 8.15, 28.74], [-1.91, 5.6, 28.73], [1.49, 4.26, 26.75], [-3.88, 5.34, 27.19], [2.21, 6.73, 26.22], [0.28, 8.49, 26.61]], "relaxed_positions_A": [[-2.31, 7.53, 6.67], [0.04, 9.38, 6.68], [-0.22, 7.37, 6.78], [-2.56, 9.55, 6.78], [-2.24, 10.34, 8.15], [-4.58, 6.57, 8.14], [-0.57, 10.66, 8.17], [-2.92, 6.25, 8.17], [-2.58, 9.56, 9.53], [-0.23, 7.35, 9.53], [-0.01, 9.4, 9.76], [-2.35, 7.51, 9.76], [-2.35, 10.34, 11.44], [-0.01, 6.57, 11.44], [-0.24, 10.16, 11.66], [-2.58, 6.75, 11.66], [-2.24, 7.54, 13.02], [-4.59, 9.37, 13.02], [-0.58, 7.84, 13.02], [-2.92, 9.08, 13.02], [-2.58, 6.75, 14.38], [-0.24, 10.16, 14.38], [-0.01, 6.57, 14.61], [-2.35, 10.34, 14.61], [-2.35, 7.52, 16.29], [-0.01, 9.39, 16.29], [-0.24, 7.35, 16.51], [-2.58, 9.56, 16.51], [-2.24, 10.36, 17.87], [-4.59, 6.55, 17.87], [-0.58, 10.65, 17.87], [-2.92, 6.26, 17.87], [-2.58, 9.56, 19.23], [-0.24, 7.35, 19.23], [0.0, 9.38, 19.42], [-2.37, 7.51, 19.47], [-2.33, 10.31, 21.16], [-0.04, 6.56, 21.18], [-0.2, 10.12, 21.3], [-2.61, 6.78, 21.4], [-2.24, 7.55, 22.78], [-4.61, 9.31, 22.85], [-0.58, 7.86, 22.75], [-2.94, 9.09, 22.82], [-2.5, 6.76, 24.16], [-0.19, 10.3, 23.98], [-0.31, 6.61, 24.4], [-2.2, 10.46, 24.27], [-2.31, 13.17, 6.67], [-4.65, 9.38, 6.68], [-4.9, 7.37, 6.78], [-7.24, 9.55, 6.78], [-6.93, 10.34, 8.15], [-4.58, 12.21, 8.14], [-5.26, 10.66, 8.17], [-2.92, 11.89, 8.17], [-7.26, 9.56, 9.53], [-4.92, 7.35, 9.53], [-4.7, 9.4, 9.76], [-2.35, 13.15, 9.76], [-7.04, 10.34, 11.44], [-4.69, 6.57, 11.44], [-4.92, 10.16, 11.66], [-2.58, 12.38, 11.66], [-2.24, 13.18, 13.02], [-4.59, 15.01, 13.02], [-5.27, 7.84, 13.02], [-2.92, 14.71, 13.02], [-2.58, 12.38, 14.38], [-4.92, 10.16, 14.38], [-4.69, 6.57, 14.61], [-7.04, 10.34, 14.61], [-2.35, 13.16, 16.29], [-4.69, 9.39, 16.29], [-4.92, 7.35, 16.51], [-7.27, 9.56, 16.51], [-6.93, 10.36, 17.87], [-4.59, 12.19, 17.87], [-5.27, 10.65, 17.87], [-2.92, 11.89, 17.87], [-7.27, 9.56, 19.23], [-4.92, 7.35, 19.23], [-4.71, 9.4, 19.51], [-2.33, 13.16, 19.42], [-7.06, 10.39, 21.14], [-4.76, 6.56, 21.16], [-4.96, 10.2, 21.55], [-2.49, 12.37, 21.28], [-2.32, 13.13, 22.71], [-4.57, 15.04, 22.66], [-5.3, 7.8, 22.82], [-2.92, 14.7, 22.64], [-2.89, 12.31, 23.94], [-4.96, 10.01, 24.36], [-4.53, 6.6, 24.33], [-7.29, 10.28, 24.31], [-6.99, 13.17, 6.67], [-4.65, 15.02, 6.68], [-4.9, 13.0, 6.78], [2.13, 3.91, 6.78], [2.45, 4.71, 8.15], [0.1, 0.93, 8.14], [4.11, 5.02, 8.17], [-7.6, 11.89, 8.17], [2.11, 3.92, 9.53], [-4.92, 12.99, 9.53], [-4.7, 15.04, 9.76], [-7.04, 13.15, 9.76], [2.34, 4.7, 11.44], [-4.69, 12.21, 11.44], [-4.92, 15.8, 11.66], [-7.27, 12.38, 11.66], [-6.93, 13.18, 13.02], [0.1, 3.73, 13.02], [-5.27, 13.47, 13.02], [1.76, 3.44, 13.02], [-7.27, 12.38, 14.38], [-4.92, 15.8, 14.38], [-4.69, 12.21, 14.61], [2.34, 4.7, 14.61], [-7.04, 13.16, 16.29], [-4.69, 15.03, 16.29], [-4.92, 12.98, 16.51], [2.11, 3.93, 16.51], [2.44, 4.72, 17.87], [0.1, 0.91, 17.87], [4.11, 5.02, 17.87], [-7.61, 11.89, 17.87], [2.11, 3.93, 19.23], [-4.92, 12.98, 19.23], [-4.69, 15.03, 19.45], [-7.03, 13.17, 19.42], [2.32, 4.68, 21.13], [-4.63, 12.22, 21.13], [-4.92, 15.85, 21.3], [-7.3, 12.44, 21.27], [-6.93, 13.21, 22.63], [0.06, 3.8, 22.73], [-5.29, 13.54, 22.61], [1.73, 3.47, 22.74], [-7.15, 12.32, 23.96], [-4.81, 15.87, 24.03], [-4.92, 12.2, 24.2], [2.5, 4.62, 24.25], [2.38, 7.53, 6.67], [0.04, 3.74, 6.68], [-0.22, 1.73, 6.78], [-2.56, 3.91, 6.78], [-2.24, 4.71, 8.15], [0.1, 6.57, 8.14], [-0.57, 5.02, 8.17], [1.77, 6.25, 8.17], [-2.58, 3.92, 9.53], [-0.23, 1.71, 9.53], [-0.01, 3.76, 9.76], [2.33, 7.51, 9.76], [-2.35, 4.7, 11.44], [-0.01, 0.94, 11.44], [-0.24, 4.53, 11.66], [2.11, 6.75, 11.66], [2.44, 7.54, 13.02], [0.1, 9.37, 13.02], [-0.58, 2.2, 13.02], [1.76, 9.08, 13.02], [2.11, 6.75, 14.38], [-0.24, 4.53, 14.38], [-0.01, 0.94, 14.61], [-2.35, 4.7, 14.61], [2.34, 7.52, 16.29], [-0.01, 3.75, 16.29], [-0.24, 1.71, 16.51], [-2.58, 3.93, 16.51], [-2.24, 4.72, 17.87], [0.1, 6.55, 17.87], [-0.58, 5.02, 17.87], [1.76, 6.26, 17.87], [-2.58, 3.93, 19.23], [-0.24, 1.71, 19.23], [-0.01, 3.75, 19.43], [2.32, 7.51, 19.5], [-2.37, 4.7, 21.14], [-0.01, 0.97, 21.13], [-0.25, 4.5, 21.3], [2.08, 6.7, 21.52], [2.48, 7.55, 22.83], [0.11, 9.39, 22.71], [-0.57, 2.21, 22.77], [1.76, 9.04, 22.77], [2.26, 6.77, 24.33], [-0.38, 4.64, 23.99], [0.18, 0.98, 24.25], [-2.42, 4.71, 24.28], [-5.62, 7.08, 43.49], [-6.34, 13.6, 42.81], [-5.21, 9.57, 42.79], [-6.78, 11.3, 43.77], [-4.33, 14.17, 41.38], [-7.94, 10.94, 41.52], [-2.38, 12.35, 41.35], [-3.07, 9.81, 41.34], [-6.66, 11.29, 39.29], [-4.68, 9.57, 39.31], [-5.85, 13.81, 39.26], [-5.53, 7.11, 39.22], [-3.17, 9.93, 37.2], [-2.36, 12.39, 37.16], [-8.19, 10.97, 37.15], [-4.35, 14.09, 37.12], [-5.53, 7.04, 35.09], [-5.87, 13.8, 35.05], [-4.68, 9.56, 35.06], [-6.69, 11.34, 35.01], [-4.34, 14.15, 32.99], [-8.21, 10.98, 32.95], [-2.34, 12.38, 32.94], [-3.18, 9.86, 32.91], [-6.68, 11.26, 30.95], [-4.63, 9.59, 30.72], [-5.87, 13.77, 30.88], [-5.48, 7.11, 30.83], [-3.27, 9.86, 28.47], [-2.38, 12.21, 28.92], [-8.32, 10.97, 28.93], [-4.24, 14.04, 28.83], [-5.66, 7.05, 26.79], [-6.15, 13.81, 27.26], [-4.93, 9.47, 26.16], [-6.7, 11.31, 26.93], [1.41, 4.26, 43.49], [-4.0, 5.15, 42.81], [1.82, 6.75, 42.79], [0.25, 8.48, 43.77], [-1.99, 5.72, 41.38], [-0.91, 8.12, 41.52], [-0.04, 3.89, 41.35], [-0.73, 1.35, 41.34], [0.37, 8.47, 39.29], [2.35, 6.75, 39.31], [-3.51, 5.36, 39.26], [1.5, 4.29, 39.22], [-0.83, 1.47, 37.2], [-0.01, 3.94, 37.16], [-1.16, 8.15, 37.15], [-2.01, 5.64, 37.12], [1.5, 4.23, 35.09], [-3.53, 5.35, 35.05], [2.35, 6.74, 35.06], [0.34, 8.52, 35.01], [-2.0, 5.7, 32.99], [-1.18, 8.17, 32.95], [0.01, 3.92, 32.94], [-0.84, 1.41, 32.91], [0.33, 8.45, 30.89], [2.38, 6.79, 30.74], [-3.51, 5.31, 30.86], [1.55, 4.31, 30.84], [-0.9, 1.47, 28.53], [0.02, 3.83, 28.86], [-1.23, 8.16, 28.78], [-1.9, 5.59, 28.77], [1.49, 4.25, 26.78], [-3.87, 5.35, 27.26], [2.19, 6.74, 26.22], [0.27, 8.51, 26.66]], "largest_force_eV_per_A": 0.047}, "run_times": ["structure search with the learned potential PET-MAD and D3 (264 atoms): 513 s on 16 vCPUs (Intel Xeon).", "r²SCAN+rVV10 potentials and edges of a bulk crystal in our DFT code, 2 runs (8 to 12 atoms): 8 to 14 s each on 16 vCPUs (AMD EPYC, Intel Xeon).", "HSE06 band edges of a bulk crystal in our DFT code, 2 runs (8 to 12 atoms): 14 to 17 s each on 16 vCPUs (AMD EPYC).", "r²SCAN+rVV10 relaxation of a slab in our DFT code, 3 runs (72 to 264 atoms): 111 to 887 s each on 16 vCPUs (AMD EPYC, Intel Xeon).", "r²SCAN+rVV10 single point of a slab in our DFT code, 3 runs (72 to 264 atoms): 71 to 564 s each on 16 vCPUs (AMD EPYC, Intel Xeon)."]}